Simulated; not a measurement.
{"series": "Reactions with CH3 in the gas: abstraction, at a precursor's I", "what_changes": "the precursor, which may be a fragment of one or the product of its earlier exchanges, and may never have been made", "about": "These values are gathered from the members' own records, and the series may have further members that aren't given here. A pair of members is compared in the methods that have both. The methods disagree on it if two put it in opposite orders, each by more than any stated margin, and it's otherwise too close to tell if one is within that margin. Signs are counted likewise. A percentage is null where the mean size is within the margin. Agreement between methods doesn't show that they're right.", "quantities": [{"quantity": "the reaction's enthalpy at 298 K, in kJ/mol", "methods_and_checks": ["Single points in def2-TZVPD in PySCF, on ωB97X-D3(BJ) structures (or in a few cases ωB97X-V's) that the learned potential OrbMol-v2 proposed, with harmonic thermal terms. Each is one reaction of free molecules in the gas, which was listed by rule, and the pair may react faster in another way. Against measurements on small molecules, ωB97M-V missed three of our five marks. Its reaction enthalpies are off by 7 kJ/mol on average (8%) in 27 cases with no transition metal, which passed, and by 20 (24%) in 14 with one, which missed. Its 16 rates of abstraction are off threefold on average, which passed. Its 12 other rates are off twentyfold, and their changes between like cases by 106%, which missed. The worst are its only two of transition metals: Ti(NMe2)4 with NH3 is ten million times too slow, for no known reason, and Fe(CO)4 with H2, which changes spin, 20,000 times too fast. Its 20 activation energies are off by 7 kJ/mol (42%), which missed. In that order CCSD(T), which lacks that Ti case, is off by 6%, 16%, elevenfold, eightfold and 21%. Four more cases have no calculated rate. Nearly all the rates are of silanes and germanes, and none is of Mo, W, Ru, Rh or Ir, nor of an exchange between centres, a silylation, an addition to an oxo or a transfer of O."], "members": [{"member": "CuI + CH3 → Cu + CH3I", "ωB97M-V": 39.8, "PW6B95-D3(BJ)": 29.1, "PBE0-D3(BJ)": 30.4, "r²SCAN-D4": 52.7}, {"member": "HfI4 + CH3 → HfI3 + CH3I", "note": "Its own record has doubts.", "ωB97M-V": 104.9, "PW6B95-D3(BJ)": 116.3, "PBE0-D3(BJ)": 114.9, "r²SCAN-D4": 126.5}, {"member": "MoI4 + CH3 → MoI3 + CH3I (MoI4 as a triplet) (MoI3 as a quartet)", "ωB97M-V": -37.9, "PW6B95-D3(BJ)": -7.2, "PBE0-D3(BJ)": -10.5, "r²SCAN-D4": 15.1}, {"member": "MoO2I2 + CH3 → MoO2I + CH3I", "note": "Its own record has doubts.", "ωB97M-V": 26.5, "PW6B95-D3(BJ)": 43.1, "PBE0-D3(BJ)": 48.3, "r²SCAN-D4": 75.4}, {"member": "NbI5 + CH3 → NbI4 + CH3I", "note": "Its own record has doubts.", "ωB97M-V": -139.0, "PW6B95-D3(BJ)": -103.1, "PBE0-D3(BJ)": -104.8, "r²SCAN-D4": -83.0}, {"member": "SiH2I2 + CH3 → SiH2I + CH3I", "ωB97M-V": 67.7, "PW6B95-D3(BJ)": 61.7, "PBE0-D3(BJ)": 62.8, "r²SCAN-D4": 70.4}, {"member": "TaI5 + CH3 → TaI4 + CH3I", "note": "Its own record has doubts.", "ωB97M-V": -80.3, "PW6B95-D3(BJ)": -50.9, "PBE0-D3(BJ)": -53.9, "r²SCAN-D4": -39.4}, {"member": "TiI4 + CH3 → TiI3 + CH3I", "note": "Its own record has doubts.", "ωB97M-V": -42.2, "PBE0-D3(BJ)": -8.6, "r²SCAN-D4": 34.6}], "agreement": {"margin": 4.0, "all methods": {"on_each_member's_sign": {"agree": 6, "disagree": 2}, "on_each_pair's_order": {"agree": 25, "disagree": 3}}, "PBE0-D3(BJ) against ωB97M-V": {"on_each_member's_sign": {"agree": 8, "disagree": 0}, "on_each_pair's_order": {"agree": 26, "disagree": 1, "too_close_to_tell": 1}, "mean_difference": 17.4, "mean_absolute_difference_as_percent_of_the_mean_size": 31.2, "mean_absolute_difference_in_changes_between_members_as_percent_of_their_mean_size": 20.1}, "r²SCAN-D4 against ωB97M-V": {"on_each_member's_sign": {"agree": 6, "disagree": 2}, "on_each_pair's_order": {"agree": 25, "disagree": 3}, "mean_difference": 39.1, "mean_absolute_difference_as_percent_of_the_mean_size": 58.1, "mean_absolute_difference_in_changes_between_members_as_percent_of_their_mean_size": 30.3}, "PW6B95-D3(BJ) against ωB97M-V": {"on_each_member's_sign": {"agree": 7, "disagree": 0}, "on_each_pair's_order": {"agree": 20, "disagree": 1}, "mean_difference": 15.3, "mean_absolute_difference_as_percent_of_the_mean_size": 28.4, "mean_absolute_difference_in_changes_between_members_as_percent_of_their_mean_size": 20.9}}}, {"quantity": "the enthalpy of the fastest path's highest saddle over the free reactants at 298 K, in kJ/mol", "methods_and_checks": ["Single points in def2-TZVPD in PySCF, on ωB97X-D3(BJ) structures (or in a few cases ωB97X-V's) that the learned potential OrbMol-v2 proposed, with harmonic thermal terms. Each is one reaction of free molecules in the gas, which was listed by rule, and the pair may react faster in another way. Against measurements on small molecules, ωB97M-V missed three of our five marks. Its reaction enthalpies are off by 7 kJ/mol on average (8%) in 27 cases with no transition metal, which passed, and by 20 (24%) in 14 with one, which missed. Its 16 rates of abstraction are off threefold on average, which passed. Its 12 other rates are off twentyfold, and their changes between like cases by 106%, which missed. The worst are its only two of transition metals: Ti(NMe2)4 with NH3 is ten million times too slow, for no known reason, and Fe(CO)4 with H2, which changes spin, 20,000 times too fast. Its 20 activation energies are off by 7 kJ/mol (42%), which missed. In that order CCSD(T), which lacks that Ti case, is off by 6%, 16%, elevenfold, eightfold and 21%. Four more cases have no calculated rate. Nearly all the rates are of silanes and germanes, and none is of Mo, W, Ru, Rh or Ir, nor of an exchange between centres, a silylation, an addition to an oxo or a transfer of O."], "members": [{"member": "CuI + CH3 → Cu + CH3I", "ωB97M-V": 33.4, "PW6B95-D3(BJ)": 7.7, "PBE0-D3(BJ)": 7.1, "r²SCAN-D4": 4.4}, {"member": "HfI4 + CH3 → HfI3 + CH3I", "note": "Its own record has doubts.", "ωB97M-V": 58.2, "PW6B95-D3(BJ)": 45.4, "PBE0-D3(BJ)": 41.3, "r²SCAN-D4": 50.3}, {"member": "MoO2I2 + CH3 → MoO2I + CH3I", "note": "Its own record has doubts.", "ωB97M-V": 24.7, "PW6B95-D3(BJ)": 9.7, "PBE0-D3(BJ)": 8.9, "r²SCAN-D4": 11.1}, {"member": "NbI5 + CH3 → NbI4 + CH3I", "note": "Its own record has doubts.", "ωB97M-V": -1.0, "PW6B95-D3(BJ)": -8.3, "PBE0-D3(BJ)": -8.5, "r²SCAN-D4": -7.3}, {"member": "SiH2I2 + CH3 → SiH2I + CH3I", "ωB97M-V": 63.7, "PW6B95-D3(BJ)": 48.4, "PBE0-D3(BJ)": 46.5, "r²SCAN-D4": 52.6}, {"member": "TaI5 + CH3 → TaI4 + CH3I", "note": "Its own record has doubts.", "ωB97M-V": 8.2, "PW6B95-D3(BJ)": -3.3, "PBE0-D3(BJ)": -3.9, "r²SCAN-D4": -2.2}, {"member": "TiI4 + CH3 → TiI3 + CH3I", "note": "Its own record has doubts.", "ωB97M-V": 21.8, "PBE0-D3(BJ)": 20.4, "r²SCAN-D4": 37.7}], "agreement": {"margin": 4.0, "all methods": {"on_each_member's_sign": {"agree": 5, "disagree": 0, "too_close_to_tell": 2}, "on_each_pair's_order": {"agree": 17, "disagree": 2, "too_close_to_tell": 2}}, "PBE0-D3(BJ) against ωB97M-V": {"on_each_member's_sign": {"agree": 5, "disagree": 0, "too_close_to_tell": 2}, "on_each_pair's_order": {"agree": 18, "disagree": 1, "too_close_to_tell": 2}, "mean_difference": -13.9, "mean_absolute_difference_as_percent_of_the_mean_size": 46.1, "mean_absolute_difference_in_changes_between_members_as_percent_of_their_mean_size": 32.4}, "r²SCAN-D4 against ωB97M-V": {"on_each_member's_sign": {"agree": 5, "disagree": 0, "too_close_to_tell": 2}, "on_each_pair's_order": {"agree": 17, "disagree": 2, "too_close_to_tell": 2}, "mean_difference": -8.91, "mean_absolute_difference_as_percent_of_the_mean_size": 44.6, "mean_absolute_difference_in_changes_between_members_as_percent_of_their_mean_size": 49.9}, "PW6B95-D3(BJ) against ωB97M-V": {"on_each_member's_sign": {"agree": 4, "disagree": 0, "too_close_to_tell": 2}, "on_each_pair's_order": {"agree": 13, "disagree": 0, "too_close_to_tell": 2}, "mean_difference": -14.6, "mean_absolute_difference_as_percent_of_the_mean_size": 46.3, "mean_absolute_difference_in_changes_between_members_as_percent_of_their_mean_size": 21.9}}}]}